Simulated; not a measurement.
{"reaction": "TiI4 + Ga(CH3)3 → Ti(CH3)I3 + Ga(CH3)2I", "what": "Exchange of ligands in the gas: I on Ti changes places with CH3 on the Ga of Ga(CH3)3.", "about": "One reaction of two uncharged molecules in the gas. The first is a precursor for atomic layer or chemical vapour deposition, a fragment of one or the product of its earlier exchanges, and the other a co-reactant, etchant, by-product or radical that it may meet. Such reactions run where doses overlap, and are only analogues of those on a surface. The reaction was listed by rule, so the same pair may react faster in another way, and its molecules may never have been made. Each is taken as a monomer, though some, such as BH3 and many of Al's, dimerise. Formulas show which atoms are joined, and no multiple bonds.", "method": {"program": "PySCF 2.15.1, in Gaussian basis sets with density fitting. Elements beyond Kr have scalar-relativistic core potentials, and lighter ones no relativity.", "search": "The learned potential OrbMol-v2 searched each molecule's shapes, conformers and spins. It sought the path from random guesses with the bonds half made, and by drawing the free molecules together, and followed each saddle down on both sides. Isomers of one complex are taken to interconvert freely.", "structures": "The lowest few forms of each molecule and the lowest path's saddles were relaxed in ωB97X-D3(BJ), in def2-TZVP with def2-SVP on C and H. So were that path's intermediates, and the reactants' complex and the deepest one where the potential binds them by over 34 kJ/mol, in one whole spin. That functional also gave the harmonic vibrations (by finite differences), the dipoles, the Mayer bond orders and the Hirshfeld charges, whose free atoms are spherical, spin-restricted Hartree–Fock ones.", "energies": "Single points on those structures in def2-TZVPD, with no counterpoise correction. ωB97M-V is the main method, and each molecule has the spin that is lowest in it. Open shells are unrestricted, and so is a singlet saddle, pair's complex or molecule with a partly filled d shell, where ωB97X-D3(BJ) finds that lower. Those states were tested for stability only in that functional, from which the others start. The d⁰ molecules of Cr, Ru and Os were tested too, unless a doubt says otherwise, but are taken as open shells only where all four functionals prefer that by 8 kJ/mol or more, since exact exchange favours it. Other singlet molecules are restricted and untested. r²SCAN has no exact exchange, and usually puts barriers too low. Spin–orbit coupling is left out, but for the levels of free O, OH and halogen atoms, which are from separate first-order PBE0 runs in our DFT code.", "CCSD(T)": "On restricted Hartree–Fock orbitals with a frozen core, in def2-TZVPP, plus MP2's change on going to def2-QZVPP. It isn't extrapolated to a complete basis. Transition metals' outer s and p shells, and the d shells of Ga to Br and In to I, are correlated in these valence bases with no counterpoise correction, which overbinds their saddles and complexes (by up to 26 kJ/mol, or 39%, in a few tests in MP2).", "thermal_terms": "Ideal gases at 1 bar, of rigid rotors with unscaled harmonic vibrations, each in one conformer. The entropy of modes under about 100 cm⁻¹ is damped by Grimme's formula. All the methods share these terms.", "rates": "Transition-state theory from the free reactants over each saddle, with Eckart's tunnelling. That is in series with their meeting, as hard spheres 5 Å across, and with the products' parting, by detailed balance with such a meeting (or for a single product, with its falling apart at kT/h). They're forward rates, in the limit of high pressure, with any complex in a steady state. An error of 10 kJ/mol changes one eightfold at 300 °C. The shared entropies' error can be tenfold too, and isn't in the spread."}, "known_errors": ["Against measurements on small molecules, ωB97M-V missed three of our five marks. Its reaction enthalpies are off by 7 kJ/mol on average (8%) in 27 cases with no transition metal, which passed, and by 20 (24%) in 14 with one, which missed. Its 16 rates of abstraction are off threefold on average, which passed. Its 12 other rates are off twentyfold, and their changes between like cases by 106%, which missed. The worst are its only two of transition metals: Ti(NMe2)4 with NH3 is ten million times too slow, for no known reason, and Fe(CO)4 with H2, which changes spin, 20,000 times too fast. Its 20 activation energies are off by 7 kJ/mol (42%), which missed. In that order CCSD(T), which lacks that Ti case, is off by 6%, 16%, elevenfold, eightfold and 21%. Four more cases have no calculated rate. Nearly all the rates are of silanes and germanes, and none is of Mo, W, Ru, Rh or Ir, nor of an exchange between centres, a silylation, an addition to an oxo or a transfer of O.", "In 47 random cases with a rate, most of them small, a separate search from other random starts gave one over ten times higher in 1 (2%), by 300,000 times, and over ten times lower in 2.", "DFT refines only the potential's lowest saddle for a stage, unless that fails. "], "molecules": {"TiI4": {"spin": "singlet", "reacting_bonds": ["Ti–I 2.49 Å, order 1.33"], "dipole_D": 0.0, "symmetry_number": 12}, "Ga(CH3)3": {"spin": "singlet", "reacting_bonds": ["Ga–C 1.97 Å, order 1.03"], "charges_e": ["Ga +0.52"], "dipole_D": 0.0, "symmetry_number": 6}, "Ti(CH3)I3": {"spin": "singlet", "reacting_bonds": ["Ti–C 2.01 Å, order 1.23"], "dipole_D": 1.44, "symmetry_number": 3}, "Ga(CH3)2I": {"spin": "singlet", "reacting_bonds": ["Ga–I 2.49 Å, order 1.03"], "charges_e": ["Ga +0.47"], "dipole_D": 2.83, "symmetry_number": 2}}, "reaction_enthalpy_at_298_K_kJ_mol": {"ωB97M-V": -15.4, "PBE0-D3(BJ)": -3.1, "r²SCAN-D4": 1.1, "CCSD(T)": 7.6, "range": "23.0 kJ/mol, of values near zero", "signs": "differ"}, "of_which_zero_point_kJ_mol": -0.6, "reaction_entropy_at_298_K_J_mol_K": 22.5, "ωB97M-V_reaction_free_energy_at_1_bar_kJ_mol": {"100 °C": -24.6, "200 °C": -28.1, "300 °C": -31.8, "400 °C": -35.7}, "paths": [{"whole_spin": "singlet", "tries": 192, "path": "The lowest found. A lower one may exist.", "stages": [{"saddle_between": "the reactants' complex and an intermediate with both the old and the new bonds, by descents in DFT", "imaginary_mode_cm-1": "72i", "enthalpy_over_the_free_reactants_at_298_K_kJ_mol": {"ωB97M-V": 11.7, "PBE0-D3(BJ)": 5.7, "r²SCAN-D4": 13.6, "range": "7.9 kJ/mol, 76% of their mean size", "signs": "agree"}, "of_which_zero_point_kJ_mol": 5.2, "entropy_at_298_K_J_mol_K": -177.1, "parting": ["Ti–I 2.56 Å, order 1.10", "Ga–C 2.01 Å, order 0.91"], "forming": ["Ti–C 2.97 Å, order 0.16", "Ga–I 2.84 Å, order 0.23"], "charge_on_the_first_reactants_atoms_e": 0.15, "structure_Å": "Ti 0.00 0.00 0.00; I -0.44 1.26 -2.19; I -2.03 -0.44 1.40; I 2.25 0.11 1.11; I 0.22 -2.26 -1.04; Ga 0.44 3.37 -0.49; C 2.39 3.33 -0.81; H 2.73 2.37 -1.25; H 2.68 4.13 -1.51; H 2.95 3.47 0.13; C -0.34 2.69 1.23; H -0.06 1.76 1.75; H -1.44 2.77 1.22; H 0.04 3.47 1.91; C -0.69 4.77 -1.29; H -0.56 5.71 -0.72; H -1.76 4.51 -1.25; H -0.42 4.97 -2.33"}, {"saddle_between": "an intermediate with both the old and the new bonds and the products' complex, by descents in DFT", "imaginary_mode_cm-1": "52i", "enthalpy_over_the_free_reactants_at_298_K_kJ_mol": {"ωB97M-V": 6.5, "PBE0-D3(BJ)": 10.4, "r²SCAN-D4": 29.1, "range": "22.6 kJ/mol, 147% of their mean size", "signs": "agree"}, "of_which_zero_point_kJ_mol": 4.1, "entropy_at_298_K_J_mol_K": -172.1, "parting": ["Ti–I 2.90 Å, order 0.53", "Ga–C 2.67 Å, order 0.14"], "forming": ["Ti–C 2.11 Å, order 1.07", "Ga–I 2.56 Å, order 0.75"], "charge_on_the_first_reactants_atoms_e": -0.15, "structure_Å": "Ti 0.00 0.00 0.00; I -1.29 -0.86 2.02; I -1.06 -1.41 -1.81; I 2.28 -0.70 0.92; I 1.53 1.32 -2.08; Ga 1.29 3.25 -0.40; C 2.25 3.05 1.28; H 2.40 4.04 1.74; H 3.23 2.58 1.10; H 1.70 2.41 1.98; C -0.92 1.88 0.21; H -1.98 1.56 0.27; H -0.72 2.39 1.17; H -0.91 2.59 -0.64; C 0.50 4.81 -1.27; H 1.32 5.43 -1.69; H -0.16 4.53 -2.09; H -0.05 5.43 -0.54"}], "lowest_complexes_found": [{"what": "the products' complex", "enthalpy_over_the_free_reactants_at_298_K_kJ_mol": {"ωB97M-V": -52.7, "PBE0-D3(BJ)": -48.0, "r²SCAN-D4": -25.4, "range": "27.3 kJ/mol, 65% of their mean size", "signs": "agree"}, "entropy_at_298_K_J_mol_K": -156.1, "parting": ["Ti–I 2.76 Å, order 0.72", "Ga–C 4.37 Å, order 0.00"], "forming": ["Ti–C 2.01 Å, order 1.26", "Ga–I 2.66 Å, order 0.54"], "other_bonds_between_the_two": ["I–Ga 2.66 Å, order 0.54"], "charge_on_the_first_reactants_atoms_e": -0.04}, {"what": "an intermediate with both the old and the new bonds", "enthalpy_over_the_free_reactants_at_298_K_kJ_mol": {"ωB97M-V": 4.6, "PBE0-D3(BJ)": -4.8, "r²SCAN-D4": 10.6, "range": "15.4 kJ/mol, of values near zero", "signs": "differ"}, "entropy_at_298_K_J_mol_K": -178.0, "parting": ["Ti–I 2.73 Å, order 0.84", "Ga–C 2.08 Å, order 0.63"], "forming": ["Ti–C 2.42 Å, order 0.55", "Ga–I 2.68 Å, order 0.43"], "other_bonds_between_the_two": ["Ti–Ga 2.76 Å, order 0.23", "Ti–C 3.00 Å, order 0.13"], "charge_on_the_first_reactants_atoms_e": -0.05}]}], "rates": {"°C": [100, 200, 300, 400], "log10_rate_constant_cm3_per_molecule_and_s": {"ωB97M-V": [-17.3, -16.8, -16.4, -16.1], "PBE0-D3(BJ)": [-17.0, -16.5, -16.2, -15.9], "r²SCAN-D4": [-19.5, -18.4, -17.7, -17.2], "range": [2.5, 1.9, 1.5, 1.3]}, "ωB97M-V_log10_chance_per_collision": [-7.7, -7.2, -6.8, -6.6], "ωB97M-V_limited_at_300_°C_by": "a saddle", "ωB97M-V_tunnelling_factor_at_the_highest_saddle": [1.0, 1.0, 1.0, 1.0]}, "notes_on_the_results": {"doubts": ["TiI4 didn't converge in PW6B95-D3(BJ)."]}, "run_times": ["search over shapes, conformers and spins, with the learned potential OrbMol-v2, 4 runs (5 to 13 atoms): 17 to 20 s each on 4 vCPUs (AMD EPYC, Intel Xeon).", "ωB97X-D3(BJ) relaxations and vibrations, and single points in four functionals, in PySCF, 3 runs (5 to 10 atoms): 193 to 1,523 s each on 8 vCPUs (AMD EPYC, Intel Xeon).", "ωB97X-D3(BJ) relaxations and vibrations, and single points in four functionals, in PySCF (13 atoms): 341 s on 4 vCPUs (Intel Xeon).", "search for a reaction's path, with the learned potential OrbMol-v2, 2 runs (18 atoms): 543 to 820 s each on 16 vCPUs (AMD EPYC).", "ωB97X-D3(BJ) saddle search and vibrations, and single points in four functionals, in PySCF, 2 runs (18 atoms): 6,997 to 15,401 s each on 16 vCPUs (Intel Xeon).", "ωB97X-D3(BJ) relaxation of a complex, its vibrations, and single points in four functionals, in PySCF, 2 runs (18 atoms): 4,321 to 5,478 s each on 16 vCPUs (AMD EPYC).", "CCSD(T) in a triple-zeta basis, and MP2 in that and a quadruple-zeta one, in PySCF, 3 runs (5 to 10 atoms): 614 to 2,501 s each on 16 vCPUs (AMD EPYC).", "CCSD(T) in a triple-zeta basis, and MP2 in that and a quadruple-zeta one, in PySCF (13 atoms): 567 s on 8 vCPUs (Intel Xeon)."]}